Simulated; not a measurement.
{"formula": "GdYO3", "space_group": "Pnma", "property": "effective masses", "method": {"name": "r²SCAN without spin–orbit coupling or phonons, as the bare bands' conductivity masses, averaged over each edge's carriers at 300 K", "program": "The DFT code and BoltzTraP2 26.3.1", "known_error": "We have no test on magnets, whose masses depend strongly on the functional."}, "notes": ["A carrier's mass is the harmonic mean over directions.", "The distance to the next band is the least at one k-point, among the states within 0.1 eV of the edge.", "Spin–orbit coupling on its heavy atoms can change the masses markedly.", "The moments are held in their order, which a real crystal may have lost at 300 K. Another order, even of nearly the same energy, can halve or double a heavy mass.", "The remaining notes are on the crystal's structure and ground state.", "The gap in r²SCAN is typically 20 to 30% too narrow, by our tests.", "r²SCAN can choose the wrong magnetic order, or give one to a crystal that really has none."], "caution": "The crystal's structure or ground state is in some doubt; see the notes after the results.", "values": {"electron_mass_mₑ": 0.56, "electron_masses_by_direction_mₑ": {"along b": 0.44, "along c": 0.58, "along a": 0.77}, "electron_density_of_states_mass_mₑ": 0.55, "effective_density_of_conduction_states_at_300_K_per_cm3": 1e+19, "conduction_bottom_at": "Γ", "distance_to_the_next_conduction_band_of_its_spin_eV": 0.36, "hole_mass_mₑ": 2.2, "hole_masses_by_direction_mₑ": {"along a": 1.8, "along c": 2.1, "along b": 2.8}, "hole_density_of_states_mass_mₑ": 2.0, "effective_density_of_valence_states_at_300_K_per_cm3": 7e+19, "valence_top_at": "Γ", "distance_to_the_next_valence_band_of_its_spin_eV": 0.0}, "structure": {"cell": {"a": 5.936, "b": 8.649, "c": 5.686}, "sites": [["Y", "4c", 0.0511, 0.25, 0.4764], ["Gd", "4a", 0, 0, 0], ["O", "4c", 0.4067, 0.25, 0.6604], ["O", "8d", 0.1904, 0.588, 0.6875]], "relaxed_in": "r²SCAN", "starting_structure": "a guess, made by putting other elements into a known structure and scaling its cell"}, "ground_state": {"method": "r²SCAN", "program": "dft", "energy_above_hull_meV_per_atom": 132, "magnetic_order": "antiferromagnetic"}, "notes_on_the_results": {"notes": ["The remaining notes are on the crystal's structure and ground state.", "Another structure of this formula, one built by analogy with a form of GdErO₃, in space group C2, lies 128 meV per atom below the crystal."]}, "run_times": {"this_property": ["r²SCAN single point with band energies, 6 runs (20 atoms, 150 k-points, spin-polarised): from 15 s (bands at 40 k-points) to 57 s (bands at 320 k-points) on 16 vCPUs (AMD EPYC), summing to 3.9 min.", "BoltzTraP2, band interpolation and Boltzmann transport (20 atoms, 26 bands, 615 irreducible k-points): 38 s on 4 vCPUs (AMD EPYC).", "Together these used 65 vCPU-minutes."]}}